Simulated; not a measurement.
{"material": "amorphous As₁₉Ge₁₁S₅₀.₄Se₁₉.₆", "family": "chalcogenide glasses", "design": {"Ge": 11, "As": 19, "Sb": 0, "Si": 0, "Ga": 0, "chalcogens": {"S": 72, "Se": 28}}, "nominal_atomic_percent": {"As": 19, "Ge": 11, "S": 50.4, "Se": 19.6}, "method": "One small cell of this glass, which a learned potential quenched from the melt. r²SCAN-D3 in the DFT code relaxed the atoms without spin, in a cell whose volume the potential had set, and HSE06 was run on the result. A gap lies between a cell's highest filled and lowest empty levels at Γ. The gap without tail states leaves about four orbitals per hundred atoms out of each band. The formation energy is from the elements' crystals, with no correction. The quench is many orders of magnitude faster than any real melt's, and the glass has no hydrogen or pores, so a deposited film may be denser or lighter. This composition may crystallise or unmix when it is really melted. In tests r²SCAN-D3 lowered the potential's resting cells by 20 to 75 meV/atom, so the potential's structures are approximate.", "check_against_measurements": "None of these values has been checked against measurements.", "atoms_in_the_cell": {"As": 16, "Ge": 9, "S": 41, "Se": 16}, "shows_crystalline_order": false, "formation_energy_ev_per_atom": -0.102, "r2scan_gap_ev": 1.522, "r2scan_gap_without_tail_states_ev": 2.141, "hse06_gap_ev": 2.198, "hse06_gap_without_tail_states_ev": 2.784, "relaxation": {"converged": true, "steps": 22, "energy_change_ev": -2.858, "largest_force_left_ev_per_angstrom": 0.033}, "structure_from_the_learned_potential": {"cubic_cell_side_angstrom": 13.437, "positions_angstrom": {"As": [[12.866, 9.117, 8.986], [8.324, 8.065, 10.338], [7.496, 8.626, 0.571], [6.155, 5.305, 3.968], [11.375, 2.364, 3.657], [7.501, 11.693, 10.742], [7.724, 9.97, 4.005], [10.878, 10.183, 11.506], [1.052, 10.684, 6.224], [5.225, 7.654, 5.974], [6.817, 4.9, 7.348], [0.521, 0.922, 6.865], [4.686, 6.82, 0.962], [9.55, 0.437, 8.729], [11.656, 3.415, 5.996], [11.598, 12.914, 13.333]], "Ge": [[6.689, 5.659, 12.132], [5.006, 3.013, 10.43], [12.948, 5.946, 4.173], [8.615, 11.403, 6.997], [4.451, 13.19, 12.296], [12.716, 2.007, 11.325], [2.042, 12.693, 1.187], [0.271, 13.319, 3.423], [1.706, 2.818, 9.725]], "S": [[9.889, 8.177, 11.987], [5.019, 7.122, 12.152], [1.747, 0.536, 4.998], [11.487, 2.901, 12.98], [1.466, 1.935, 11.777], [6.17, 11.773, 12.603], [10.104, 11.664, 8.649], [8.068, 0.444, 10.473], [13.208, 8.013, 12.133], [9.579, 10.426, 5.247], [5.05, 6.258, 7.782], [10.315, 1.348, 0.199], [11.647, 7.156, 8.841], [12.699, 9.865, 12.847], [1.858, 5.587, 0.035], [0.916, 7.689, 3.964], [2.38, 1.581, 7.978], [0.908, 8.717, 7.339], [5.905, 3.562, 12.416], [5.518, 8.808, 1.714], [9.824, 11.526, 13.0], [8.025, 5.821, 10.355], [4.457, 0.797, 10.334], [12.56, 5.211, 2.097], [0.209, 4.441, 5.642], [11.625, 0.161, 4.173], [4.139, 6.446, 4.412], [3.287, 4.392, 9.939], [10.111, 5.084, 5.894], [2.486, 12.042, 12.544], [0.702, 1.032, 1.52], [4.023, 13.285, 2.087], [4.203, 10.97, 4.568], [4.574, 1.189, 0.603], [7.295, 12.122, 3.299], [9.103, 2.213, 3.841], [0.88, 11.318, 2.568], [5.967, 3.757, 5.583], [2.466, 7.368, 0.817], [0.942, 8.296, 10.512], [6.927, 10.064, 7.664]], "Se": [[12.686, 9.077, 3.767], [5.788, 12.545, 4.877], [3.452, 10.915, 6.645], [1.164, 4.397, 1.772], [9.682, 7.982, 8.29], [8.132, 0.253, 6.746], [10.994, 6.932, 5.004], [8.45, 3.932, 2.755], [9.129, 9.106, 2.266], [12.082, 13.206, 10.955], [5.808, 11.447, 9.004], [7.436, 7.0, 5.194], [0.232, 12.181, 7.919], [6.583, 2.872, 8.669], [7.856, 6.198, 0.705], [12.852, 3.443, 9.433]]}}, "structure_relaxed_by_dft": {"cubic_cell_side_angstrom": 13.437, "positions_angstrom": {"As": [[12.775, 9.231, 9.355], [8.248, 8.268, 10.428], [7.289, 8.533, 0.695], [5.718, 4.601, 3.743], [11.599, 1.872, 3.517], [7.373, 11.675, 10.601], [7.772, 9.786, 4.193], [10.628, 10.613, 11.792], [1.055, 10.667, 6.566], [5.191, 7.362, 5.419], [6.786, 4.803, 7.008], [0.779, 0.688, 7.051], [4.531, 6.834, 0.949], [9.419, 0.575, 8.731], [11.693, 2.91, 5.845], [10.994, 0.308, 13.191]], "Ge": [[6.767, 5.709, 12.218], [5.134, 3.099, 10.38], [12.899, 5.818, 4.154], [8.741, 11.495, 6.921], [4.468, 13.325, 12.307], [12.779, 2.313, 11.182], [2.212, 12.673, 1.232], [0.528, 13.091, 3.54], [1.815, 2.992, 9.562]], "S": [[9.703, 8.585, 12.167], [5.116, 7.197, 12.159], [1.979, 0.123, 5.198], [11.629, 3.217, 12.917], [1.509, 2.061, 11.574], [6.024, 11.712, 12.397], [10.234, 11.895, 8.525], [7.959, 0.414, 10.465], [13.108, 8.508, 12.598], [9.713, 10.353, 5.282], [5.211, 6.357, 7.479], [9.835, 2.237, 12.727], [11.614, 7.273, 9.332], [12.336, 10.266, 13.281], [1.689, 5.963, 13.345], [0.912, 7.511, 4.169], [2.519, 1.981, 7.703], [0.746, 8.708, 7.665], [6.051, 3.578, 12.366], [5.394, 8.691, 1.945], [9.527, 12.028, 13.22], [8.147, 5.997, 10.496], [4.443, 0.927, 10.344], [12.453, 5.133, 2.061], [0.136, 4.158, 5.473], [11.865, 13.158, 4.237], [3.898, 5.936, 4.208], [3.448, 4.488, 9.865], [9.889, 4.212, 5.65], [2.509, 12.184, 12.539], [0.904, 0.984, 1.771], [4.26, 13.119, 2.02], [4.0, 10.799, 4.435], [4.628, 1.204, 0.677], [7.052, 11.85, 3.553], [9.358, 1.825, 3.32], [1.158, 11.181, 2.529], [5.771, 3.331, 5.605], [2.456, 7.681, 0.729], [0.898, 8.81, 10.977], [7.129, 10.07, 7.64]], "Se": [[12.502, 8.802, 3.999], [5.561, 12.283, 5.105], [3.328, 9.802, 6.251], [1.064, 4.538, 1.466], [9.78, 8.156, 8.516], [8.1, 0.295, 6.664], [11.111, 7.113, 5.017], [9.268, 3.995, 3.461], [9.0, 9.329, 2.21], [11.886, 0.125, 10.906], [5.799, 11.403, 8.775], [7.211, 6.392, 4.428], [1.234, 12.167, 8.438], [6.856, 3.141, 8.791], [7.831, 6.11, 0.852], [12.994, 3.664, 9.233]]}}, "run_times": ["a learned potential's quench at 0.5 K/ps in LAMMPS, 4 melts to a run, 4 runs (399 to 401 atoms): 4,960 to 7,932 s each on 4 vCPUs (AMD EPYC).", "a learned potential's quench of 6 small cells in LAMMPS (82 atoms): 282 s on 4 vCPUs (AMD EPYC).", "r²SCAN-D3 relaxation, 6 runs (79 to 83 atoms): 92 to 300 s each on 16 vCPUs (AMD EPYC, Intel Xeon).", "r²SCAN-D3 single point, 6 runs (79 to 83 atoms): 6 to 16 s each on 16 vCPUs (AMD EPYC, Intel Xeon).", "HSE06 single point, 6 runs (79 to 83 atoms): 23 to 53 s each on 16 vCPUs (AMD EPYC, Intel Xeon)."]}